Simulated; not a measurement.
{"material": "amorphous Si₆₃Sc₂₉Al₈ oxynitride with 17% N", "family": "silicate, aluminate and oxynitride glasses", "design": {"Al": 8, "Mg": 0, "Sr": 0, "La": 0, "Y": 0, "Sc": 29, "Ta": 0, "Ti": 0, "nitrogen": 17}, "nominal_atomic_percent": {"Si": 23.57, "Sc": 10.85, "Al": 2.99, "O": 51.95, "N": 10.64}, "method": "One small cell of this glass, which a learned potential quenched from the melt. r²SCAN in the DFT code relaxed the atoms without spin, in a cell whose volume the potential had set, and HSE06 was run on the result. A gap lies between a cell's highest filled and lowest empty levels at Γ, so tail and defect states count. The formation energy is from the elements' crystals and O₂ and N₂ molecules, with no correction. The quench is many orders of magnitude faster than any real melt's, and the glass has no hydrogen or pores, so a deposited film may be denser or lighter. This composition may crystallise, unmix or lose nitrogen when it is really melted.", "check_against_measurements": "None of these values has been checked against measurements.", "atoms_in_the_cell": {"Al": 2, "N": 9, "O": 41, "Sc": 9, "Si": 19}, "shows_crystalline_order": false, "formation_energy_ev_per_atom": -2.754, "r2scan_gap_ev": 3.06, "hse06_gap_ev": 4.245, "relaxation": {"converged": true, "steps": 9, "energy_change_ev": -0.169, "largest_force_left_ev_per_angstrom": 0.05}, "structure_from_the_learned_potential": {"cubic_cell_side_angstrom": 10.14, "positions_angstrom": {"Al": [[4.534, 3.788, 8.689], [0.622, 5.694, 6.52]], "N": [[9.208, 2.761, 8.587], [9.56, 6.233, 2.961], [6.232, 4.353, 9.599], [1.131, 6.401, 0.481], [4.167, 3.735, 6.862], [3.5, 8.95, 2.306], [2.16, 5.447, 2.828], [5.936, 8.049, 3.174], [1.533, 1.168, 8.99]], "O": [[6.976, 1.861, 0.106], [7.884, 3.757, 1.737], [1.154, 3.677, 9.934], [1.332, 9.561, 0.866], [5.276, 2.912, 1.574], [5.876, 7.008, 9.045], [5.849, 0.507, 6.418], [4.724, 6.131, 1.78], [8.348, 5.955, 9.046], [9.324, 4.795, 6.104], [10.1, 9.076, 8.754], [3.432, 0.208, 7.281], [6.735, 5.5, 3.705], [1.304, 5.648, 8.208], [2.111, 5.127, 5.601], [7.315, 3.067, 4.438], [3.42, 4.797, 9.792], [8.451, 8.688, 2.203], [6.824, 0.58, 2.821], [4.207, 2.06, 9.248], [4.194, 4.493, 4.09], [2.488, 2.6, 2.345], [10.057, 2.601, 3.553], [9.329, 0.779, 0.258], [1.441, 3.226, 7.29], [0.134, 7.329, 6.869], [3.638, 7.093, 4.465], [3.831, 9.837, 9.827], [0.938, 8.082, 2.814], [4.187, 9.543, 4.85], [7.712, 0.56, 8.225], [1.43, 0.46, 3.376], [6.114, 9.278, 0.851], [2.24, 2.523, 4.966], [8.389, 0.808, 5.807], [7.513, 8.076, 7.194], [4.915, 8.146, 6.945], [7.101, 6.472, 1.187], [6.354, 5.694, 6.792], [9.186, 8.6, 4.668], [6.871, 2.848, 6.978]], "Sc": [[5.138, 0.969, 0.819], [4.501, 8.049, 0.615], [8.12, 4.335, 7.589], [8.291, 1.506, 3.899], [5.793, 4.177, 5.422], [8.54, 4.481, 3.513], [9.108, 8.966, 6.62], [10.082, 7.09, 8.953], [3.645, 4.183, 1.963]], "Si": [[3.017, 5.618, 4.236], [1.81, 5.144, 9.691], [6.901, 9.194, 2.304], [1.879, 9.412, 2.367], [6.667, 3.353, 0.803], [4.603, 9.651, 6.391], [8.345, 1.55, 9.364], [2.645, 3.51, 6.212], [6.188, 7.217, 7.382], [3.21, 0.808, 8.776], [6.889, 5.921, 9.81], [0.517, 0.049, 9.79], [4.3, 8.399, 3.709], [0.762, 2.695, 8.684], [0.934, 6.334, 2.166], [7.193, 1.265, 6.829], [1.512, 2.124, 3.535], [6.146, 6.433, 2.548], [9.404, 7.886, 3.278]]}}, "structure_relaxed_by_dft": {"cubic_cell_side_angstrom": 10.14, "positions_angstrom": {"Al": [[4.534, 3.814, 8.668], [0.632, 5.672, 6.522]], "N": [[9.207, 2.704, 8.569], [9.551, 6.229, 3.005], [6.222, 4.377, 9.574], [1.082, 6.357, 0.479], [4.148, 3.718, 6.852], [3.455, 8.904, 2.335], [2.143, 5.466, 2.85], [5.882, 8.049, 3.091], [1.547, 1.148, 8.981]], "O": [[7.019, 1.919, 0.182], [7.9, 3.883, 1.677], [1.138, 3.659, 9.902], [1.352, 9.555, 0.832], [5.283, 2.956, 1.56], [5.895, 7.041, 9.023], [5.862, 0.517, 6.373], [4.699, 6.112, 1.782], [8.341, 5.947, 9.031], [9.34, 4.765, 6.166], [10.101, 9.065, 8.726], [3.455, 0.183, 7.294], [6.711, 5.491, 3.701], [1.293, 5.649, 8.209], [2.105, 5.105, 5.6], [7.348, 3.066, 4.453], [3.4, 4.785, 9.783], [8.435, 8.641, 2.163], [6.921, 0.55, 2.97], [4.209, 2.06, 9.223], [4.174, 4.484, 4.095], [2.468, 2.604, 2.315], [10.06, 2.609, 3.559], [9.333, 0.742, 0.254], [1.458, 3.202, 7.283], [0.163, 7.317, 6.829], [3.657, 7.075, 4.497], [3.872, 9.84, 9.85], [0.911, 8.081, 2.779], [4.174, 9.555, 4.838], [7.569, 0.576, 8.32], [1.407, 0.462, 3.347], [6.145, 9.404, 0.885], [2.25, 2.505, 4.942], [8.431, 0.818, 5.941], [7.557, 8.057, 7.161], [4.961, 8.144, 6.896], [7.058, 6.518, 1.163], [6.361, 5.696, 6.765], [9.175, 8.691, 4.609], [6.847, 2.851, 6.994]], "Sc": [[5.153, 1.051, 0.754], [4.581, 8.095, 0.748], [8.134, 4.304, 7.609], [8.359, 1.483, 4.041], [5.772, 4.16, 5.438], [8.524, 4.455, 3.486], [9.152, 8.925, 6.571], [10.067, 7.076, 8.925], [3.61, 4.184, 1.965]], "Si": [[3.007, 5.611, 4.248], [1.79, 5.124, 9.679], [6.927, 9.227, 2.34], [1.851, 9.407, 2.349], [6.668, 3.426, 0.802], [4.623, 9.651, 6.382], [8.336, 1.533, 9.393], [2.635, 3.488, 6.19], [6.22, 7.215, 7.362], [3.225, 0.781, 8.786], [6.887, 5.944, 9.788], [0.516, 0.031, 9.764], [4.278, 8.386, 3.728], [0.764, 2.673, 8.66], [0.91, 6.326, 2.17], [7.181, 1.268, 6.886], [1.503, 2.127, 3.515], [6.122, 6.408, 2.535], [9.393, 7.886, 3.266]]}}, "run_times": ["a learned potential's quench at 7 K/ps in LAMMPS, 4 melts to a run, 4 runs (398 to 401 atoms): 4,934 to 5,042 s each on 4 vCPUs (AMD EPYC).", "a learned potential's quench of 6 small cells in LAMMPS (80 atoms): 306 s on 4 vCPUs (AMD EPYC).", "r²SCAN relaxation, 6 runs (78 to 80 atoms): 20 to 70 s each on 16 vCPUs (AMD EPYC, Intel Xeon).", "r²SCAN single point, 6 runs (78 to 80 atoms): 6 to 14 s each on 16 vCPUs (AMD EPYC, Intel Xeon).", "HSE06 single point, 6 runs (78 to 80 atoms): 14 to 27 s each on 16 vCPUs (AMD EPYC, Intel Xeon)."]}